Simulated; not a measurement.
{"formula": "CaCm2H8", "space_group": "Immm", "property": "magnetic ordering temperature, exchange couplings and magnons", "method": {"name": "r²SCAN fit to collinear orders' energies, with a classical Monte Carlo", "program": "The DFT code and UppASD 6.0.2", "known_error": "Our tests had too few crystals with such spins to give its error."}, "notes": ["The couplings are from the energies of collinear orders, with the relaxed crystal held. 15 runs were made, in cells of up to 22 atoms. The k-meshes have 80 to 160 points.", "The Curie–Weiss temperature is much rougher than an ordering temperature, and can have the wrong sign where couplings compete.", "With the same couplings, quantum spins S would have mean-field and Curie–Weiss temperatures (S + 1)/S times as large as these classical ones.", "The remaining notes are on the crystal's structure and ground state.", "Nearly all the compounds of Cm from which the hull is built are copies of like elements' compounds, so a missing competing phase is likelier than usual.", "r²SCAN can choose the wrong magnetic order, or give one to a crystal that really has none."], "structure": {"cell": {"a": 3.798, "b": 5.228, "c": 11.352}, "sites": [["Ca", "2a", 0, 0, 0], ["Cm", "4i", 0, 0, 0.323], ["H", "4h", 0, 0.2221, 0.5], ["H", "4j", 0.5, 0, 0.1826], ["H", "8l", 0, 0.2697, 0.154]], "relaxed_in": "r²SCAN", "starting_structure": "a guess, made by putting other elements into another crystal's structure, with its cell estimated from like compounds, by learned potentials and a fit to DFT's volumes"}, "values": {"neel_temperature_K": null}, "ground_state": {"method": "r²SCAN", "program": "dft", "energy_above_hull_meV_per_atom": 7, "magnetic_order": "antiferromagnetic"}, "notes_on_the_results": {"notes": ["Because of the f moments of Cm, none of the figures below is given as a value.", "They are fitted to E = −Σ J e·e over pairs of unit vectors, so a positive J favours parallel spins. There are 7 couplings, out to 6.5 Å, which take in those of longer bonds. The fit has no separate term for one bond within that reach, at 6.48 Å, so its coupling is either missing or taken in by others. The fit misses the energies by 0.04 meV per spin, where those energies span 12 meV per spin. The spins are Cm 7.0 μB, by the orders' net moments. Spin–orbit coupling is left out, and the functional describes the f moments of Cm badly, so what follows may be far from the truth.", "The chief couplings in meV, each with the first atom's number of such neighbours and how their spins lie: Cm–Cm +2.46 (4 at 3.63 Å, parallel), +0.43 (2 at 3.80 Å, parallel), −1.57 (1 at 4.02 Å, opposed), +1.85 (2 at 5.23 Å, parallel), −0.53 (2 at 5.53 Å, opposed), +0.18 (4 at 6.46 Å, parallel), −0.07 (8 at 6.53 Å, opposed).", "All of one atom's couplings add up to: Cm +18.3 meV. In such a sum each counts as positive where it favours this order. In the model, parallel spins lie 3.2 meV per spin above this order, with the structure held.", "In the model this order is stable against every small turn, so no spiral, canting or other order lies lower.", "In a classical Monte Carlo (UppASD) it orders at 54 K, against 71 K in mean field. The Curie–Weiss temperature is +46 K for these classical spins.", "Magnons, by UppASD's linear spin-wave theory without anisotropy: their band is 7.0 meV wide, and long waves travel at 1.1 km/s in the fastest direction and 0.67 in the slowest.", "The remaining notes are on the crystal's structure and ground state.", "At its size, the gap in r²SCAN is typically 20 to 40% too narrow, by our tests, and can be under half the real one."]}, "run_times": {"this_property": ["r²SCAN single point, 6 runs (spin-polarised): from 15 s (11 atoms, 160 k-points) to 49 s (22 atoms, 80 k-points) on 4 vCPUs, summing to 2.8 min.", "r²SCAN single point, 9 runs (22 atoms, spin-polarised): from 13 s (100 k-points) to 28 s (120 k-points) on 16 vCPUs (Intel Xeon), summing to 2.7 min.", "UppASD, classical Heisenberg Monte Carlo temperature scan with the model's ground state and spin waves (4 spins and 46 couplings per cell, supercells of some thousands of spins): 16 s on 16 vCPUs (Intel Xeon).", "Together these used 58 vCPU-minutes."]}}